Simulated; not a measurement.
{"title": "Ordered monolayers of R–C≡CH (R = phenyl) on bare Ta(110)", "method": "Plane-wave PAW DFT in VASP 6.6.1, at 0 K with no vibrations. rev-vdW-DF2 relaxed the structures, and r²SCAN+rVV10, optB88-vdW and BEEF-vdW are single points on those. The three vdW-DFs use VASP's recommended PAW datasets at 500 eV, and r²SCAN+rVV10 harder ones at 600 eV. The single points have real-space projectors, a dipole correction and on a metal a finer mesh of k-points than the relaxations. Smearing is Gaussian, of 0.15 eV on a metal and otherwise 0.03, and energies are extrapolated to none. At each density, rigid molecules with extended chains were packed from random starts, the learned potential PET-MAD-S with D3 relaxed and varied the best of those, and DFT relaxed the lowest few. The free molecule is the lowest of up to four conformers, with its chain extended. A further search started with a ring lying flat on the face, and kept only layers whose every molecule is bound to it.", "known_errors": "This kind of calculation missed our marks against measured monolayers, each of which was compared at its measured density, or else at the one with the lowest energy per molecule. For 33 layers the change of work function was off by 0.5 to 0.6 eV (69 to 87%, by the functional), mostly too negative, which is about as poor as guessing one value. Only 8 of those were measured from a clean face, and there rev-vdW-DF2 was off by 0.4 eV (56%). The tilts of 22 were off by 23° (109%), mostly too large. The thicknesses of 13 were off by 18%, and the densities of 18 by 19%, both mostly too small. The energies are unchecked. A second, harder search of 55 random layers found a packing over 0.1 eV lower for 3 of them, by up to 0.3 eV (16%). It moved their changes of work function, which depend strongly on the packing, by about 0.14 eV (12%) on average, and by up to 1.6 eV. Finer k-points moved 16 layers' energies by at most 0.02 eV (0.3% on average). The layer is a perfect crystal with at most three molecules in its cell, on a flat face. So small a cell can space the heads unevenly, which overstates a layer's crowding. A real layer has disordered chains, domains and pinholes, and may rebuild the face, as thiolates do on Cu, Ag and Au by binding adatoms. The search started from the stated form of the head, with acidic protons free to move, so another form may be lower. No barrier to forming the layer, or to its falling apart, was calculated. The energies leave out the entropy that a gas loses on binding, and any solvent, so they don't by themselves say which density forms. ", "face": {"name": "bare Ta(110)", "made": "The slab was cut from the bulk crystal, with 4 atomic layers. The lowest 2 are held at the bulk's places. It keeps the lattice constants of r²SCAN+rVV10, and was relaxed again in each layer's own cell."}, "molecule": {"formula": "C₈H₆", "smiles": "C#Cc1ccccc1", "R": "phenyl"}, "equation": "R–C≡CH → RCC* + ½ H₂", "notation": "* marks what is on the face, and a negative energy is downhill from the clean face and the gas. A tilt is from the face's normal, and the thickness runs from the clean face's highest atom to each molecule's highest, both other than H, and is averaged over the cell's molecules. The change of work function is that of the vacuum level over the face, against that under the slab.", "layers": [{"molecules_per_nm²": 5.21, "area_per_molecule_Å²": 19.2, "molecules_in_the_cell": 2, "k_points": "5×9", "energy_of_the_equation_per_molecule_eV": {"rev-vdW-DF2": -3.81, "r²SCAN+rVV10": -4.26, "optB88-vdW": -3.78, "BEEF-vdW": -3.17}, "energy_per_area_in_rev-vdW-DF2_eV_per_nm²": -19.9, "change_of_work_function_eV": {"rev-vdW-DF2": -0.85, "r²SCAN+rVV10": -0.93, "optB88-vdW": -0.8, "BEEF-vdW": -0.74}, "work_function_of_the_clean_slab_eV": {"rev-vdW-DF2": 5.0, "r²SCAN+rVV10": 5.0, "optB88-vdW": 4.99, "BEEF-vdW": 5.01}, "tilt_of_each_tail_degrees": [11, 8], "thickness_Å": 5.9, "each_molecule's_bonds_to_the_face_Å": ["C–Ta 2.01, C–Ta 2.20, C–Ta 2.20, C–Ta 2.27, C–Ta 2.34, C–Ta 2.43", "C–Ta 2.01, C–Ta 2.18, C–Ta 2.21, C–Ta 2.27, C–Ta 2.37, C–Ta 2.39"], "packings_relaxed_with_the_potential": 79, "DFT's_other_packings_above_it_eV_per_molecule": [0.01, 0.24]}, {"molecules_per_nm²": 4.35, "area_per_molecule_Å²": 23.0, "molecules_in_the_cell": 2, "k_points": "4×9", "energy_of_the_equation_per_molecule_eV": {"rev-vdW-DF2": -4.23, "r²SCAN+rVV10": -4.67, "optB88-vdW": -4.2, "BEEF-vdW": -3.76}, "energy_per_area_in_rev-vdW-DF2_eV_per_nm²": -18.4, "change_of_work_function_eV": {"rev-vdW-DF2": -0.8, "r²SCAN+rVV10": -0.89, "optB88-vdW": -0.75, "BEEF-vdW": -0.7}, "work_function_of_the_clean_slab_eV": {"rev-vdW-DF2": 4.98, "r²SCAN+rVV10": 5.0, "optB88-vdW": 4.99, "BEEF-vdW": 5.0}, "tilt_of_each_tail_degrees": [13, 14], "thickness_Å": 5.8, "each_molecule's_bonds_to_the_face_Å": ["C–Ta 2.01, C–Ta 2.21, C–Ta 2.22, C–Ta 2.23, C–Ta 2.37, C–Ta 2.43", "C–Ta 2.01, C–Ta 2.21, C–Ta 2.21, C–Ta 2.23, C–Ta 2.37, C–Ta 2.42"], "packings_relaxed_with_the_potential": 74, "DFT's_other_packings_above_it_eV_per_molecule": [0.05]}, {"molecules_per_nm²": 3.72, "area_per_molecule_Å²": 26.8, "molecules_in_the_cell": 2, "k_points": "4×8", "energy_of_the_equation_per_molecule_eV": {"rev-vdW-DF2": -4.26, "r²SCAN+rVV10": -4.72, "optB88-vdW": -4.21, "BEEF-vdW": -3.79}, "energy_per_area_in_rev-vdW-DF2_eV_per_nm²": -15.9, "change_of_work_function_eV": {"rev-vdW-DF2": -0.83, "r²SCAN+rVV10": -0.94, "optB88-vdW": -0.79, "BEEF-vdW": -0.73}, "work_function_of_the_clean_slab_eV": {"rev-vdW-DF2": 4.99, "r²SCAN+rVV10": 5.01, "optB88-vdW": 4.99, "BEEF-vdW": 5.01}, "tilt_of_each_tail_degrees": [32, 19], "thickness_Å": 5.5, "each_molecule's_bonds_to_the_face_Å": ["C–Ta 2.03, C–Ta 2.21, C–Ta 2.23, C–Ta 2.24, C–Ta 2.34, C–Ta 2.35, C–Ta 2.90", "C–Ta 2.02, C–Ta 2.21, C–Ta 2.22, C–Ta 2.23, C–Ta 2.36, C–Ta 2.36"], "packings_relaxed_with_the_potential": 74, "DFT's_other_packings_above_it_eV_per_molecule": [0.06, 0.06, 0.19]}], "between_the_densities": {"molecules_per_nm²_with_the_lowest_energy_per_molecule": {"rev-vdW-DF2": 3.72, "r²SCAN+rVV10": 3.72, "optB88-vdW": 3.72, "BEEF-vdW": 3.72}, "one_density_is_within_0.05_eV_of_the_lowest_in_every_method": true, "energy_of_each_added_molecule_eV": {"from 3.72 to 4.35 per nm²": {"rev-vdW-DF2": -4.1, "r²SCAN+rVV10": -4.4, "optB88-vdW": -4.2, "BEEF-vdW": -3.6}, "from 4.35 to 5.21 per nm²": {"rev-vdW-DF2": -1.7, "r²SCAN+rVV10": -2.2, "optB88-vdW": -1.7, "BEEF-vdW": -0.2}}, "note": "An added molecule's energy is a small difference between two layers, which magnifies their errors several times."}, "structure_of_one_layer": {"molecules_per_nm²": 4.35, "cell_Å": [[5.705, 8.068, 0.0], [-3.803, 2.689, 0.0], [0.0, 0.0, 36.0]], "atoms_Å": ["Ta 0.95 1.34 1.00 held", "Ta 1.90 2.69 3.33 held", "Ta 2.86 4.04 5.62", "Ta 3.76 5.41 8.04", "Ta 0.00 4.03 1.00 held", "Ta 0.95 5.38 3.33 held", "Ta 1.90 6.72 5.65", "Ta 2.87 8.11 7.97", "Ta 2.85 4.03 1.00 held", "Ta 3.80 5.38 3.33 held", "Ta 4.76 6.72 5.63", "Ta -0.03 -0.03 7.97", "Ta 1.90 6.72 1.00 held", "Ta 2.85 8.07 3.33 held", "Ta -1.89 1.34 5.63", "Ta -1.00 2.72 8.04", "Ta 4.75 6.72 1.00 held", "Ta 0.00 0.00 3.33 held", "Ta 0.95 1.34 5.65", "Ta 1.92 2.74 7.95", "Ta -1.90 1.34 1.00 held", "Ta -0.95 2.69 3.33 held", "Ta 0.00 4.02 5.62", "Ta 0.91 5.35 7.95", "C 0.35 1.77 9.19", "C 1.49 1.03 9.54", "C 1.81 0.81 10.98", "C 0.81 0.32 11.84", "C 1.07 0.12 13.20", "C 2.33 0.42 13.72", "C 3.33 0.92 12.88", "C 3.07 1.12 11.52", "H -0.19 0.10 11.44", "H 0.28 -0.26 13.84", "H 2.54 0.26 14.78", "H 4.32 1.16 13.27", "H 3.86 1.51 10.87", "C 1.30 7.15 9.18", "C 2.38 6.34 9.54", "C 2.73 6.15 10.98", "C 2.88 4.89 11.56", "C 3.19 4.75 12.92", "C 3.36 5.89 13.71", "C 3.20 7.16 13.15", "C 2.88 7.29 11.80", "H 2.76 3.99 10.94", "H 3.31 3.75 13.34", "H 3.60 5.78 14.77", "H 3.32 8.06 13.76", "H 2.75 8.29 11.36"]}, "run_times": ["rev-vdW-DF2 relaxation of a molecule in VASP, with the learned potential PET-MAD-S choosing the steps (14 atoms): 182 s on 32 vCPUs (AMD EPYC).", "single points of a molecule in VASP, in rev-vdW-DF2, optB88-vdW, BEEF-vdW (14 atoms): 249 s on 32 vCPUs (AMD EPYC).", "single points of a molecule in VASP, in r²SCAN+rVV10 (14 atoms): 200 s on 32 vCPUs (AMD EPYC).", "rev-vdW-DF2 relaxation of a molecule in VASP, with the learned potential PET-MAD-S choosing the steps (2 atoms): 160 s on 8 vCPUs (AMD EPYC).", "single points of a molecule in VASP, in rev-vdW-DF2, optB88-vdW, BEEF-vdW (2 atoms): 206 s on 8 vCPUs (AMD EPYC).", "single points of a molecule in VASP, in r²SCAN+rVV10 (2 atoms): 183 s on 8 vCPUs (AMD EPYC).", "search over packings with the learned potential PET-MAD-S and D3, 6 runs (46 to 54 atoms): 178 to 344 s each on 32 vCPUs (AMD EPYC, Intel Xeon).", "rev-vdW-DF2 relaxation in VASP, with the learned potential PET-MAD-S choosing the steps, 17 runs (20 to 50 atoms): 736 to 3,774 s each on 16 vCPUs (AMD EPYC, Intel Xeon).", "single points in VASP, in rev-vdW-DF2, optB88-vdW, BEEF-vdW, 8 runs (20 to 50 atoms): 2,378 to 4,320 s each on 16 vCPUs (AMD EPYC, Intel Xeon).", "single points in VASP, in r²SCAN+rVV10, 6 runs (20 to 54 atoms): 3,030 to 4,912 s each on 32 vCPUs (AMD EPYC).", "single points in VASP, in rev-vdW-DF2, with spin, 2 runs (46 to 50 atoms): 1,118 to 2,219 s each on 16 vCPUs (AMD EPYC, Intel Xeon).", "rev-vdW-DF2 relaxation in VASP, with the learned potential PET-MAD-S choosing the steps, 4 runs (54 atoms): 1,174 to 2,296 s each on 32 vCPUs (AMD EPYC, Intel Xeon).", "single points in VASP, in rev-vdW-DF2, optB88-vdW, BEEF-vdW, 2 runs (54 atoms): 1,846 to 2,727 s each on 32 vCPUs (AMD EPYC, Intel Xeon).", "single points in VASP, in rev-vdW-DF2, with spin (54 atoms): 932 s on 32 vCPUs (AMD EPYC)."]}